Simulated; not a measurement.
{"formula": "SrMn5As3", "space_group": "Cmcm", "property": "orbital make-up of the electronic states", "method": {"name": "r²SCAN, with Löwdin's projections of the states", "program": "our DFT code", "known_error": "In our tests on 61 crystals, our DFT code and VASP agreed within 0.05 eV on a centre and 1 point on a share nine times in ten, but another choice of orbitals often changes a share by 10 to 60% of itself, and typically moves a centre by 0.1 eV, or by 0.3 for an early metal's d and 0.7 for a metal's p."}, "notes": ["Our DFT code projects the states on free atoms' orbitals, made orthogonal by Löwdin's method, and our own script averages over energy, so counts and shares are approximate.", "A shell's centre is the mean energy of the middle 80% of its filled states, over all its element's atoms, and its marks are the means around their 10% and 90% points. Its count includes its share of the bonds, so a formally empty shell has one too.", "Energies are from the Fermi level, and states are counted down to −12 eV, or −17 for As 4s and As 4p. A shell may have gaps between its marks, so its centre is a mean and needn't be a level. Weight in a distant band can pull a mark far out, and the centre too.", "Densities of states are of both spins, and are converged to about 5%, except beside narrow peaks and in dips. Those at the Fermi level are averaged over about 0.1 eV, so beside a steep edge they take in its tail.", "The rest of the states lies in shells that aren't named, such as most elements' outer s, or in no orbital, as between the atoms. Most metals' empty p shells aren't projected on, so their neighbours' counts and shares take in part of that weight.", "The empty d shell of Sr is projected on for the shares, and not for the counts.", "The d shell of Sr is wide enough to take in part of the neighbours' states, so its weight at the Fermi level can be too high.", "The remaining notes are on the crystal's structure and ground state.", "r²SCAN can give a metal moments that are too large, or that the real one lacks, and can choose the wrong order.", "r²SCAN's large moments on Mn made several metals' volumes over 5% too large in our tests."], "structure": {"cell": {"a": 4.049, "b": 13.157, "c": 12.271}, "sites": [["Sr", "4c", 0, 0.1605, 0.25], ["Mn", "4a", 0, 0, 0], ["Mn", "8f", 0, 0.1923, 0.556], ["Mn", "8f", 0, 0.4429, 0.1418], ["As", "4c", 0, 0.8795, 0.25], ["As", "8f", 0, 0.3782, 0.5533]], "relaxed_in": "r²SCAN", "starting_structure": "a guess, made by putting other elements into another crystal's structure, and relaxing or resizing it with learned potentials"}, "values": {"filled_shells": {"Mn 3d": {"electrons_per_atom": 5.7, "centre_eV": -3.21, "lower_mark_eV": -5.0, "upper_mark_eV": -1.2}, "As 4s": {"electrons_per_atom": 1.7, "centre_eV": -12.3, "lower_mark_eV": -13.0, "upper_mark_eV": -8.7}, "As 4p": {"electrons_per_atom": 4.3, "centre_eV": -4.33, "lower_mark_eV": -6.3, "upper_mark_eV": -1.8}}, "states_at_the_fermi_level_per_eV_per_atom": 0.49, "mean_states_per_eV_per_atom_in_ranges_from_the_fermi_level": {"−1.5 to 0 eV": 0.4, "−0.3 to 0 eV": 0.29, "0 to 0.3 eV": 0.61, "0 to 1.5 eV": 0.84}, "shares_at_the_fermi_level_percent": {"Mn 3d": 66, "Sr 4d": 12, "As 4p": 4, "As 4s": 1, "the rest": 17}, "states_at_the_fermi_level_per_eV_per_atom_of_its_element": {"Sr 4d": 0.52, "Mn 3d": 0.58, "As 4s": 0.01, "As 4p": 0.062}}, "ground_state": {"method": "r²SCAN", "program": "our DFT code", "energy_above_hull_meV_per_atom": 97, "magnetic_order": "antiferromagnetic"}, "notes_on_the_results": {"notes": ["Within 1.5 eV of the Fermi level the density of states, per eV and atom and averaged over about 0.1 eV, is highest (1.17) at +1.30 eV. Within 1.5 eV of the Fermi level it is lowest (0.23) at −0.20 eV."]}, "run_times": {"this_property": ["Our DFT code, r²SCAN single point with density of states, 2 runs (36 atoms, 81 k-points, 480-point k-mesh for the density of states, spin-polarised): 5.8 to 11 min each on 16 vCPUs (Intel Xeon).", "Of these, the runs added for the analysis of the shells (methods run: r²SCAN) used 2.9 vCPU-hours.", "Of these, the runs added for the analysis of the Fermi level (methods run: r²SCAN) used 93 vCPU-minutes.", "A calculation may also rest on runs that weren't added for it."]}}